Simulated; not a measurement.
{"material": "P6/mmm YGa₂(0001) on F-43m InAs(111)A", "family": "metals on semiconductors and insulators", "design": {"substrate": "InAs", "film": "YGa2", "fit": 1}, "method": "One abrupt interface between two stoichiometric slabs in vacuum, at 0 K, with the film strained to the substrate. Indices are on the axes of each space group's standard setting. Each crystal was relaxed beforehand in r²SCAN+rVV10 in VASP. The learned potential PET-MAD ranked its faces and endings, and with D3 chose the arrangement, and but for magnetic metals and some other magnets set the film's thinning and inner displacements and each slab's far face, which DFT holds as they are. r²SCAN+rVV10 in our DFT code (PAW, 480 eV, dipole correction) relaxed up to 6 Å on each side of the interface, and the same atoms of each slab alone, for up to three pairs of endings. The values are those of the pair with the highest work of separation less the cost of its two cuts, which is the potential's less what the bare slabs gain in DFT. Band edges are those of the unstrained bulk crystals in HSE06, plus any spin–orbit shift from r²SCAN in VASP, lined up by the atoms' potentials in each slab's middle, and followed to the interface along any field there.", "check_against_measurements": {"summary": "The barriers were compared with published measurements on 249 pairs, whatever face was measured and with a pair's two barriers related by its measured gap, and were 0.45 eV off for electrons and 0.53 for holes (root mean square), with the largest misses on wide gaps. Their differences between two substrates under one metal beat predicting none, though for electrons only narrowly without the gaps of over 5 eV, but those between two metals on one substrate didn't: they were 0.44 eV off against 0.38, though 70% of those measured at 0.2 eV or more had the right sign. The works were compared with those of 62 pairs, mostly from liquid drops on ceramics or glass and then raised by 28% (the median by which the solid metals' calculated surface energies exceed their liquids' measured surface tensions), and were 0.76 J/m² too high on average, most of all on nitrides, SiC and diamond, and their differences were worse than predicting none (1.04 against 0.54 J/m²). The dipole is unchecked. Where two metals' barriers were calculated to differ by 0.65 eV or more, the measured difference was typically a third of that, so a ranking of metals is the calculation's, and may not hold in real contacts. The 25 electron barriers that were calculated at 0.6 eV or less, with 1.5 eV or more for holes, were 0.5 eV too low on average. About a fifth of the library was added after this comparison: most of its magnets, ordered alloys and semimetals, every crystal of over 24 atoms, and those with Pr, Nd or a noble gas. Eleven electron barriers with those metals, seven of them Cr's, were then 0.77 eV off, or 0.43 without Cr on BN, which was 2.2 eV too low. Three more were stopped unfinished.", "properties": {"electron barrier": {"bar": "missed, with an error in a change of substrate of 0.63 eV, against a bar of 0.40 and 1.31 for predicting no change", "least_change_taken_as_resolved": "0.65 eV"}, "hole barrier": {"bar": "missed, with an error in a change of substrate of 0.80 eV, against a bar of 0.40 and 1.71 for predicting no change", "least_change_taken_as_resolved": "0.8 eV"}}, "failed": {"a barrier's change between two metals on one substrate": "an error of 0.44 eV, against a bar of 0.40 and 0.38 for predicting no change", "work of separation": "an error in a change of 1.04 J/m², against a bar of 0.45 and 0.54 for predicting no change"}}, "known_limit": "Against measurements of liquid metals on crystals with a gap, this method's works of separation did worse than predicting no change. They are those of ideal, clean faces, and can be many times the measured ones, above all on diamond, SiC and nitrides. Our DFT code often warns that a k-mesh, which is shifted off Γ, lacks the crystal's symmetry. For 107 bulk crystals with that warning, the HSE06 gaps were within 0.1 eV of VASP's. Its effect on the slabs is untested.", "warnings": ["Nothing tests how far the two crystals would react in time, or whether this interface could be grown. Other faces, endings or oxygen contents can give very different values."], "caution": "Some of these results are doubtful; see the notes after them.", "substrate": {"formula": "InAs", "space_group": "F-43m", "lattice_lengths_A": [6.088, 6.088, 6.088], "face": "(111)A", "cells_in_the_ending": 4, "outer_planes_before_relaxing": "As, In₄ at 2.6 Å", "on_the_relaxed_bare_face": "each element's outermost atom lies at a depth of 0.0 Å for As and 1.7 Å for In", "hse06_gap_eV": 0.29, "r2scan_rvv10_gap_without_spin_orbit_coupling_eV": 0.12, "spin_orbit_coupling_included": true, "bare_ionisation_energy_eV": 5.23, "bare_electron_affinity_eV": 4.94}, "film": {"formula": "YGa2", "space_group": "P6/mmm", "lattice_lengths_A": [4.164, 4.164, 4.111], "face": "(0001)", "cells_in_the_ending": 1, "outer_planes_before_relaxing": "Y, Ga₂ at 2.1 Å", "on_the_relaxed_bare_face": "each element's outermost atom lies at a depth of 0.0 Å for Y and 1.7 Å for Ga", "note": "The lattice lengths are the unstrained crystal's, and the bare levels the strained film's.", "bare_work_function_eV": 3.36}, "fit": "4 cells of YGa₂(0001) on 4 of InAs(111)A, with [2-1-10] along [10-1], in 64.2 Å² and 92 atoms; the film is strained by +3.4% and +3.4% in the plane and −4.5% along its normal", "values": {"electron_barrier_eV": -0.48, "hole_barrier_eV": 0.77, "work_of_separation_J_per_m2": 2.23, "shortest_distance_across_A": 2.66, "interface_dipole_eV": -1.09}, "standard_errors": {"work_of_separation_J_per_m2": 0.1, "electron_barrier_eV": 0.48, "hole_barrier_eV": 0.48, "interface_dipole_eV": 0.59, "shortest_distance_across_A": 0.14}, "definitions": {"electron_barrier_eV": "The substrate's conduction edge less the Fermi level.", "hole_barrier_eV": "The Fermi level less the substrate's valence edge.", "work_of_separation_J_per_m2": "The energy to part the interface into two relaxed slabs, with the film still strained.", "shortest_distance_across_A": "The shortest distance between an atom of the substrate and one of the film.", "interface_dipole_eV": "How far joining raises the film's levels against the substrate's, from where a common vacuum level puts them.", "standard_errors": "Rough allowances for tied endings, a field in a slab, charge in r²SCAN's bands or a semimetal's gap on the k-mesh. They aren't statistical, and leave out the method's own error."}, "search": ["the learned potential PET-MAD, with D3's dispersion, relaxed 32 placings of 4 pairs of endings, and has a work of separation of 2.38 J/m² for this one", "InAs(111)A is made neutral by a partly filled outer plane, and ends, before relaxing and in 4 cells of its face, in As, In₄ at 2.6 Å", "YGa₂ ends, before relaxing and in one cell of its face, in Y, Ga₂ at 2.1 Å"], "other_endings": ["in the same DFT with InAs ending in In₃, As₄ at 0.9 Å, which ranks 0.04 J/m² behind: electron barrier −0.44 eV, hole barrier 0.73 eV, dipole −0.40 eV and work of separation 2.03 J/m², with a bare ionisation energy of 4.50 eV for InAs and Y–As nearest across (its joined cell's furthest atom, of In, moved 1.50 Å; less sure, for charge in r²SCAN's own bands, a negative barrier and a rearranged joined cell)", "in the same DFT with YGa₂ ending in Ga₂, Y at 2.1 Å, which ranks 1.00 J/m² behind: electron barrier 0.07 eV, hole barrier 0.22 eV, dipole −0.96 eV and work of separation 1.21 J/m², with a bare work function of 4.05 eV for YGa₂ and Ga–As nearest across (its joined cell's furthest atom, of As, moved 2.01 Å; less sure, for charge in r²SCAN's own bands, a rearranged joined cell and a rearranged bare slab)", "another pair of endings ties with the first, in this ranking or in the potential's alone, so its values could have come first"], "bonding": "shortest distance across 2.66 Å (Ga–As, the film's atom first); contacts within 1.17 times their covalent radii and 0.7 Å of both atoms' shortest: Ga–As 1.6 per nm² at 2.66 Å, Y–As 9.3 per nm² at 2.67–3.35 Å, Y–In 14.0 per nm² at 3.25–3.35 Å", "structure": {"cell_A": [[8.609, 0.0, 0.0], [-4.305, 7.456, 0.0], [0.0, 0.0, 48.0]], "symbols": "As As As In In In In As As As As In In In In As As As As In In In In As As As As In In In In As As As As In In In In As As As As In In In In As As As As In In In In As Ga Ga Y Ga Ga Y Ga Ga Y Ga Ga Y Ga Ga Y Ga Ga Y Ga Ga Y Ga Ga Y Ga Ga Y Ga Ga Y Ga Ga Y Ga Ga Y", "substrate_atoms": 56, "positions_from_the_learned_potential_A": [[2.1, 6.25, 6.91], [4.31, 2.42, 6.91], [-2.09, 6.24, 6.91], [4.31, 6.98, 8.08], [6.05, 3.96, 8.08], [0.0, 7.45, 8.07], [2.57, 3.97, 8.09], [0.0, 0.02, 10.67], [-2.14, 3.71, 10.67], [0.0, 7.45, 10.7], [2.14, 3.71, 10.68], [2.17, 1.23, 11.56], [-0.0, 4.98, 11.56], [6.44, 1.23, 11.56], [4.3, 4.97, 11.57], [2.15, 1.24, 14.19], [-0.0, 4.97, 14.19], [6.46, 1.24, 14.19], [4.3, 4.97, 14.19], [4.3, 2.49, 15.07], [2.15, 6.21, 15.07], [0.0, 2.49, 15.07], [-2.15, 6.21, 15.07], [4.3, 2.49, 17.71], [2.15, 6.21, 17.71], [0.0, 2.49, 17.71], [-2.15, 6.21, 17.71], [-2.15, 3.73, 18.59], [4.3, 7.46, 18.59], [2.15, 3.73, 18.59], [-0.0, 7.46, 18.59], [-2.15, 3.73, 21.22], [4.3, 7.46, 21.22], [2.15, 3.73, 21.22], [-0.0, 7.46, 21.22], [0.0, 4.97, 22.1], [2.15, 1.24, 22.1], [4.3, 4.97, 22.1], [6.46, 1.24, 22.1], [0.0, 4.97, 24.74], [2.15, 1.24, 24.74], [4.3, 4.97, 24.74], [6.46, 1.24, 24.74], [2.15, 6.24, 25.57], [4.33, 2.48, 25.57], [-2.15, 6.21, 25.61], [-0.02, 2.47, 25.57], [2.15, 6.31, 28.23], [4.41, 2.41, 28.23], [-2.16, 6.2, 28.29], [-0.1, 2.41, 28.24], [-4.28, 7.42, 29.36], [-2.15, 3.76, 29.36], [-0.05, 7.41, 29.36], [2.15, 3.71, 28.44], [2.16, 3.75, 31.06], [4.31, 4.97, 41.09], [2.15, 3.73, 41.09], [2.16, 6.21, 39.4], [4.31, 4.97, 37.41], [2.16, 3.73, 37.43], [2.15, 6.18, 35.47], [4.35, 4.99, 33.4], [2.15, 3.72, 33.71], [2.14, 6.42, 31.52], [0.0, 4.97, 41.09], [6.46, 3.73, 41.09], [-2.15, 6.21, 39.4], [0.0, 4.97, 37.41], [-2.15, 3.73, 37.43], [-2.15, 6.21, 35.55], [-0.04, 5.0, 33.39], [-2.15, 3.75, 33.79], [-2.15, 6.2, 31.54], [6.46, 1.24, 41.09], [-0.0, 7.45, 41.09], [4.31, 2.48, 39.4], [6.46, 1.24, 37.41], [4.31, 0.0, 37.43], [4.28, 2.5, 35.47], [6.46, 1.25, 33.44], [-0.02, 7.45, 33.79], [4.46, 2.38, 31.5], [2.15, 1.24, 41.09], [4.3, 7.45, 41.09], [0.0, 2.48, 39.4], [2.16, 1.24, 37.41], [0.0, 0.0, 37.43], [0.03, 2.5, 35.47], [2.15, 1.19, 33.37], [-4.29, 7.45, 33.79], [-0.15, 2.38, 31.5]], "relaxed_positions_A": [[2.1, 6.25, 6.91], [4.31, 2.42, 6.91], [-2.09, 6.24, 6.91], [4.31, 6.98, 8.08], [6.05, 3.96, 8.08], [0.0, 7.45, 8.07], [2.57, 3.97, 8.09], [0.0, 0.02, 10.67], [-2.14, 3.71, 10.67], [0.0, 7.45, 10.7], [2.14, 3.71, 10.68], [2.17, 1.23, 11.56], [-0.0, 4.98, 11.56], [6.44, 1.23, 11.56], [4.3, 4.97, 11.57], [2.15, 1.24, 14.19], [0.0, 4.97, 14.19], [6.46, 1.24, 14.19], [4.3, 4.97, 14.19], [4.3, 2.49, 15.07], [2.15, 6.21, 15.07], [0.0, 2.49, 15.07], [-2.15, 6.21, 15.07], [4.3, 2.49, 17.71], [2.15, 6.21, 17.71], [0.0, 2.49, 17.71], [-2.15, 6.21, 17.71], [-2.15, 3.73, 18.59], [4.3, 7.46, 18.59], [2.15, 3.73, 18.59], [0.0, 7.46, 18.59], [-2.15, 3.73, 21.22], [4.3, 7.46, 21.22], [2.15, 3.73, 21.22], [0.0, 7.46, 21.22], [0.0, 4.97, 22.1], [2.15, 1.24, 22.1], [4.3, 4.97, 22.1], [6.46, 1.24, 22.1], [0.0, 4.97, 24.74], [2.15, 1.24, 24.74], [4.3, 4.97, 24.74], [6.46, 1.24, 24.74], [2.15, 6.23, 25.58], [4.32, 2.48, 25.57], [-2.15, 6.21, 25.65], [-0.02, 2.48, 25.58], [2.12, 6.32, 28.21], [4.41, 2.42, 28.2], [-2.2, 6.23, 28.34], [-0.11, 2.45, 28.21], [-4.34, 7.47, 29.38], [-2.17, 3.75, 29.36], [-0.04, 7.45, 29.36], [2.15, 3.72, 28.5], [2.25, 3.69, 31.13], [4.3, 4.97, 41.24], [2.14, 3.73, 41.24], [2.15, 6.21, 39.55], [4.3, 4.97, 37.56], [2.15, 3.73, 37.58], [2.15, 6.21, 35.63], [4.35, 4.98, 33.53], [2.14, 3.73, 33.79], [2.1, 6.38, 31.56], [-0.01, 4.97, 41.24], [6.45, 3.73, 41.24], [-2.16, 6.21, 39.55], [-0.0, 4.97, 37.56], [-2.16, 3.73, 37.58], [-2.15, 6.21, 35.67], [-0.06, 5.0, 33.46], [-2.16, 3.73, 33.84], [-2.16, 6.21, 31.59], [6.45, 1.24, 41.24], [-0.01, 7.45, 41.24], [4.3, 2.48, 39.55], [6.45, 1.24, 37.56], [4.3, 0.0, 37.58], [4.29, 2.49, 35.63], [6.49, 1.22, 33.52], [-0.0, 7.46, 33.84], [4.52, 2.35, 31.59], [2.15, 1.24, 41.24], [4.3, 7.45, 41.24], [-0.0, 2.48, 39.55], [2.15, 1.24, 37.56], [-0.0, 0.0, 37.58], [0.0, 2.48, 35.63], [2.16, 1.19, 33.52], [-4.28, 7.44, 33.77], [-0.16, 2.45, 31.55]], "largest_force_eV_per_A": 0.032}, "notes_on_the_results": {"warnings": ["InAs's bare levels, and so the dipole, are those of its partly filled plane, and may be far from a real surface's. So may the line-up, where the crystals hardly bond.", "r²SCAN all but closes InAs's gap, so its edges are less sure.", "The Fermi level has reached r²SCAN's own conduction band, whose carriers hold it back, so the barriers are less sure. The edges are read just behind the relaxed atoms.", "A negative barrier's size isn't reliable, since the edges were corrected after the charge had settled, and the k-mesh misses the band's extremum. It means that there is little or no barrier, and that the other is about the gap.", "Alone, the slab of InAs has rearranged, moving an atom of As by 2.6 Å. Its bare levels are that slab's, and the work is measured against it."]}, "run_times": ["structure search with the learned potential PET-MAD and D3 (92 atoms): 275 s on 16 vCPUs (AMD EPYC).", "r²SCAN+rVV10 potentials and edges of a bulk crystal in our DFT code (2 atoms): 4 s on 16 vCPUs (AMD EPYC).", "HSE06 band edges of a bulk crystal in our DFT code (2 atoms): 6 s on 16 vCPUs (AMD EPYC).", "r²SCAN+rVV10 relaxation of a slab in our DFT code, 5 runs (56 to 92 atoms): 58 to 542 s each on 16 vCPUs (AMD EPYC, Intel Xeon).", "r²SCAN+rVV10 single point of a slab in our DFT code, 4 runs (56 to 92 atoms): 70 to 355 s each on 16 vCPUs (AMD EPYC, Intel Xeon).", "r²SCAN+rVV10 relaxation of a slab in our DFT code, 3 runs (36 to 92 atoms): 88 to 708 s each on 16 vCPUs (AMD EPYC).", "r²SCAN+rVV10 single point of a slab in our DFT code, 3 runs (36 to 92 atoms): 76 to 1,689 s each on 16 vCPUs (AMD EPYC, Intel Xeon)."]}